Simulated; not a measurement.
{"formula": "CmSI", "space_group": "R-3m", "property": "orbital make-up of the electronic states", "method": {"name": "r²SCAN+rVV10, with Löwdin's projections of the states", "program": "our DFT code", "known_error": "In our tests on 61 crystals, our DFT code and VASP agreed within 0.05 eV on a centre and 1 point on a share nine times in ten, but another choice of orbitals often changes a share by 10 to 60% of itself, and typically moves a centre by 0.1 eV, or by 0.3 for an early metal's d and 0.7 for a metal's p."}, "notes": ["Our DFT code projects the states on free atoms' orbitals, made orthogonal by Löwdin's method, and our own script averages over energy, so counts and shares are approximate.", "A shell's centre is the mean energy of the middle 80% of its filled states, over all its element's atoms, and its marks are the means around their 10% and 90% points. Its count includes its share of the bonds, so a formally empty shell has one too.", "Energies are from the valence-band top, and states are counted down to −12 eV, or −17 for Cm 6d, S 3p and I 5p. A shell may have gaps between its marks, so its centre is a mean and needn't be a level. Weight in a distant band can pull a mark far out, and the centre too.", "In reality the 5f states of Cm are much changed by spin–orbit coupling and by correlation, which are left out, so their figures are only a rough guide.", "The shares of the highest filled and the lowest empty state are means over any states that are degenerate with them. Those within 0.3 eV can differ, since a flatter band nearby can outweigh that state.", "The rest of the states lies in shells that aren't named, such as most elements' outer s, or in no orbital, as between the atoms. Most metals' empty p shells aren't projected on, so their neighbours' counts and shares take in part of that weight.", "The d shell of Cm is wide enough to take in part of the neighbours' states, so its weight in the filled states can be too high.", "These states are calculated without spin–orbit coupling, which would split I 5p.", "The remaining notes are on the crystal's structure and ground state.", "Nearly all the compounds of Cm from which the hull is built are copies of like elements' compounds, so a missing competing phase is likelier than usual.", "The gap in r²SCAN+rVV10 is typically 20 to 30% too narrow, by our tests.", "With spin–orbit coupling a gap in r²SCAN+rVV10 is usually too narrow, so it needn't be nearer the real one than the gap without.", "r²SCAN+rVV10 can choose the wrong magnetic order, or give one to a crystal that really has none."], "values": {"filled_shells": {"Cm 6d": {"electrons_per_atom": 1.8, "centre_eV": null, "lower_mark_eV": null, "upper_mark_eV": -0.9}, "Cm 5f": {"electrons_per_atom": 7.1, "centre_eV": -2.39, "lower_mark_eV": -2.8, "upper_mark_eV": -1.6}, "S 3p": {"electrons_per_atom": 4.6, "centre_eV": -2.09, "lower_mark_eV": -3.5, "upper_mark_eV": -0.6}, "I 5p": {"electrons_per_atom": 5.3, "centre_eV": -1.66, "lower_mark_eV": -2.8, "upper_mark_eV": -0.6}}, "shares_within_0.3_eV_of_the_valence_band_top_percent": {"S 3p": 44, "I 5p": 42, "Cm 5f": 8, "Cm 6d": 4, "the rest": 2}, "shares_within_0.3_eV_of_the_conduction_band_bottom_percent": {"Cm 5f": 82, "Cm 6d": 12, "I 5p": 1, "S 3p": 1, "the rest": 4}, "shares_of_the_highest_filled_state_percent": {"S 3p": 44, "I 5p": 43, "Cm 5f": 8, "Cm 6d": 3, "the rest": 2}, "shares_of_the_lowest_empty_state_percent": {"Cm 5f": 59, "Cm 6d": 33, "S 3p": 2, "I 5p": 2, "the rest": 4}}, "structure": {"cell": {"a": 4.546, "c": 32.693}, "sites": [["Cm", "6c", 0, 0, 0.1118], ["S", "6c", 0, 0, 0.1981], ["I", "6c", 0, 0, 0.3841]], "relaxed_in": "r²SCAN+rVV10", "starting_structure": "a guess, made by putting other elements into another crystal's structure, with its cell estimated from like compounds, by learned potentials and a fit to DFT's volumes"}, "ground_state": {"method": "r²SCAN+rVV10", "program": "our DFT code", "energy_above_hull_meV_per_atom": 0, "magnetic_order": "antiferromagnetic"}, "notes_on_the_results": {"notes": ["Part of Cm 6d lies far down, among the s bands, which pull its lower mark down to −11.7 eV, and can pull its centre too, which comes out at −3.57 eV, so neither is given as a value."]}, "run_times": {"this_property": ["Our DFT code, r²SCAN+rVV10 single point with density of states (12 atoms, 144 k-points, 1,183-point k-mesh for the density of states, spin-polarised): 3.0 min on 16 vCPUs (Intel Xeon)."]}}